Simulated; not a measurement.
{"material": "Pnma YScO₃(001) on I-42d ZnGeAs₂(110)", "family": "junctions of semiconductors and insulators", "design": {"substrate": "ZnGeAs2", "film": "YScO3", "fit": 1}, "method": "One abrupt interface between two stoichiometric slabs in vacuum, at 0 K, with the film strained to the substrate. Indices are on the axes of each space group's standard setting. Each crystal was relaxed beforehand in r²SCAN+rVV10 in VASP. The learned potential PET-MAD ranked its faces and endings, and with D3 chose the arrangement, and but for magnetic metals and some other magnets set the film's thinning and inner displacements and each slab's far face, which DFT holds as they are. r²SCAN+rVV10 in our DFT code (PAW, 480 eV, dipole correction) relaxed up to 6 Å on each side of the interface, and the same atoms of each slab alone, for up to three pairs of endings. The values are those of the pair with the highest work of separation less the cost of its two cuts, which is the potential's less what the bare slabs gain in DFT. Band edges are those of the unstrained bulk crystals in HSE06, plus any spin–orbit shift from r²SCAN in VASP, lined up by the atoms' potentials in each slab's middle, and followed to the interface along any field there.", "check_against_measurements": {"summary": "The valence offsets were compared with published measurements on 103 pairs, whatever face was measured, and the conduction offsets on 40, many of them derived from measured gaps. They were 0.91 and 0.93 eV off (root mean square). Half of the valence offsets were within 0.38 eV, but 19 missed by over 1 eV, and the worst by 3.9 eV. Sorted afterwards, those with a face that is said to be made neutral by a partly filled plane, or with a warning of a field, did no better than predicting no change, and those with a gap of over 6 eV were about 1.2 eV off. The work and the dipole are unchecked. About a fifth of the library was added after this comparison: most of its magnets, ordered alloys and semimetals, every crystal of over 24 atoms, and those with Pr, Nd or a noble gas.", "properties": {"valence offset": {"bar": "missed, with a mean error in a change of 0.92 eV, against a bar of 0.35 and 1.76 for predicting no change", "least_change_taken_as_resolved": "0.95 eV"}, "conduction offset": {"bar": "missed, with a mean error in a change of 0.70 eV, against a bar of 0.35 and 1.42 for predicting no change", "least_change_taken_as_resolved": "0.95 eV"}}}, "known_limit": "Our DFT code often warns that a k-mesh, which is shifted off Γ, lacks the crystal's symmetry. For 107 bulk crystals with that warning, the HSE06 gaps were within 0.1 eV of VASP's. Its effect on the slabs is untested.", "warnings": ["Nothing tests how far the two crystals would react in time, or whether this interface could be grown. Other faces, endings or oxygen contents can give very different values."], "substrate": {"formula": "ZnGeAs2", "space_group": "I-42d", "lattice_lengths_A": [5.655, 5.655, 11.166], "face": "(110)", "cells_in_the_ending": 1, "outer_planes_before_relaxing": "ZnGeAs₂, ZnGeAs₂ at 2.0 Å", "on_the_relaxed_bare_face": "each element's outermost atom lies at a depth of 0.0 Å for As, 0.8 Å for Zn and 0.8 Å for Ge", "hse06_gap_eV": 1.02, "r2scan_rvv10_gap_without_spin_orbit_coupling_eV": 0.65, "spin_orbit_coupling_included": true, "bare_ionisation_energy_eV": 5.14, "bare_electron_affinity_eV": 4.12}, "film": {"formula": "YScO3", "space_group": "Pnma", "lattice_lengths_A": [5.715, 7.888, 5.417], "face": "(001)", "cells_in_the_ending": 1, "outer_planes_before_relaxing": "O₂, O at 0.3 Å, Y₂Sc₂ at 1.0 Å, O at 1.7 Å", "on_the_relaxed_bare_face": "each element's outermost atom lies at a depth of 0.0 Å for O, 0.5 Å for Y and 0.8 Å for Sc", "note": "The lattice lengths are the unstrained crystal's, and the bare levels the strained film's.", "hse06_gap_eV": 6.3, "r2scan_rvv10_gap_without_spin_orbit_coupling_eV": 5.03, "spin_orbit_coupling_included": true, "bare_ionisation_energy_eV": 6.71, "bare_electron_affinity_eV": 0.41}, "fit": "2 cells of YScO₃(001) on 2 of ZnGeAs₂(110), with [010] along [1-10], in 89.3 Å² and 236 atoms; the film is strained by +1.4% and −2.3% in the plane and +0.5% along its normal", "values": {"valence_offset_eV": -2.6, "conduction_offset_eV": 2.69, "work_of_separation_J_per_m2": 1.4, "shortest_distance_across_A": 1.87, "interface_dipole_eV": -1.03, "alignment": "straddling (type I), with the lower conduction edge in ZnGeAs₂ and the higher valence edge in ZnGeAs₂"}, "standard_errors": {}, "definitions": {"valence_offset_eV": "The film's valence edge less the substrate's.", "conduction_offset_eV": "The film's conduction edge less the substrate's.", "work_of_separation_J_per_m2": "The energy to part the interface into two relaxed slabs, with the film still strained.", "shortest_distance_across_A": "The shortest distance between an atom of the substrate and one of the film.", "interface_dipole_eV": "How far joining raises the film's levels against the substrate's, from where a common vacuum level puts them."}, "search": ["the learned potential PET-MAD, with D3's dispersion, relaxed 32 placings, and has a work of separation of 1.44 J/m² for this one", "ZnGeAs₂ ends, before relaxing and in one cell of its face, in ZnGeAs₂, ZnGeAs₂ at 2.0 Å", "YScO₃ ends, before relaxing and in one cell of its face, in O₂, O at 0.3 Å, Y₂Sc₂ at 1.0 Å, O at 1.7 Å"], "other_endings": [], "bonding": "shortest distance across 1.87 Å (O–Ge, the film's atom first); contacts within 1.17 times their covalent radii and 0.7 Å of both atoms' shortest: O–Ge 2.2 per nm² at 1.87 Å, O–Zn 2.2 per nm² at 2.05 Å, Y–As 4.5 per nm² at 3.03–3.14 Å, Sc–As 1.1 per nm² at 3.35 Å", "structure": {"cell_A": [[4.657, 6.502, 0.0], [-9.078, 6.502, 0.0], [0.0, 0.0, 56.0]], "symbols": "As Zn Ge As As Zn Ge As As Zn Ge As As Zn Ge As As Zn Ge As As Zn Ge As As Zn Ge As As Zn Ge As As Zn Ge As As Zn Ge As As Zn Ge As As Zn Ge As As Zn Ge As As Zn Ge As As Zn Ge As As Zn Ge As As Zn Ge As As Zn Ge As As Zn Ge As As Zn Ge As As Zn Ge As As Zn Ge As As Zn Ge As As Zn Ge As O O O Y Sc Sc Y O O O O O O Y Sc Sc Y O O O O O O Y Sc Sc Y O O O O O O Y Sc Sc Y O O O O O O Y Sc Sc Y O O O O O O Y Sc Sc Y O O O O O O Y Sc Sc Y O O O O O O Y Sc Sc Y O O O O O O Y Sc Sc Y O O O O O O Y Sc Sc Y O O O O O O Y Sc Sc Y O O O O O O Y Sc Sc Y O O O O O O Y Sc Sc Y O O O O O O Y Sc Sc Y O O O", "substrate_atoms": 96, "positions_from_the_learned_potential_A": [[1.35, 3.98, 6.96], [-0.75, 3.07, 7.73], [-5.36, 6.15, 7.76], [-3.23, 7.16, 7.19], [-6.75, 7.35, 9.31], [2.26, 3.31, 9.18], [-9.04, 6.49, 9.29], [-4.47, 10.55, 9.33], [-3.32, 7.3, 11.31], [-5.63, 6.5, 11.33], [-1.12, 3.24, 11.32], [1.19, 4.05, 11.29], [-4.45, 10.56, 13.31], [-9.08, 6.5, 13.31], [-6.75, 9.75, 13.31], [-6.78, 7.32, 13.31], [1.2, 4.07, 15.31], [-1.11, 3.25, 15.31], [-5.64, 6.5, 15.31], [-3.35, 7.31, 15.31], [-6.78, 7.31, 17.31], [2.33, 3.25, 17.31], [-9.08, 6.5, 17.31], [-4.45, 10.57, 17.31], [-3.34, 7.32, 19.31], [1.22, 6.5, 19.31], [-1.11, 3.25, 19.31], [1.19, 4.06, 19.31], [-4.45, 10.56, 21.31], [0.0, 0.0, 21.31], [2.33, 3.25, 21.31], [-6.78, 7.32, 21.31], [1.2, 4.07, 23.31], [-1.11, 3.25, 23.31], [-5.64, 6.5, 23.31], [-3.35, 7.31, 23.31], [-6.78, 7.32, 25.3], [-6.74, 9.76, 25.3], [4.65, 6.5, 25.31], [-4.44, 10.57, 25.31], [-3.38, 7.32, 27.28], [1.16, 6.55, 27.39], [-1.08, 3.25, 27.26], [1.2, 4.09, 27.29], [-4.42, 10.52, 29.4], [0.09, 0.14, 29.22], [-6.77, 9.56, 29.19], [-6.6, 7.17, 29.39], [-5.52, 3.98, 6.96], [-2.96, 9.57, 7.73], [1.51, 6.15, 7.76], [3.64, 7.16, 7.19], [0.11, 7.35, 9.31], [-4.6, 3.31, 9.18], [-2.17, 6.49, 9.29], [-2.26, 4.05, 9.33], [3.54, 7.3, 11.31], [1.24, 6.5, 11.33], [-3.33, 9.74, 11.32], [-1.02, 10.55, 11.29], [-2.24, 4.06, 13.31], [-2.21, 6.5, 13.31], [-4.54, 3.25, 13.31], [0.09, 7.32, 13.31], [-5.67, 4.07, 15.31], [-3.32, 9.75, 15.31], [1.22, 6.5, 15.31], [3.52, 7.31, 15.31], [0.09, 7.31, 17.31], [-4.54, 3.25, 17.31], [-2.21, 6.5, 17.31], [-2.24, 4.07, 17.31], [-1.13, 0.81, 19.31], [-5.64, 6.5, 19.31], [-3.32, 9.75, 19.31], [-1.02, 10.56, 19.31], [-2.24, 4.06, 21.31], [-2.21, 6.5, 21.31], [-4.54, 3.25, 21.31], [0.09, 7.32, 21.31], [-5.67, 4.07, 23.31], [-3.32, 9.75, 23.31], [1.22, 6.5, 23.31], [3.52, 7.31, 23.31], [0.1, 7.3, 25.32], [0.12, 9.73, 25.3], [-2.21, 6.51, 25.31], [-2.25, 4.07, 25.29], [3.49, 7.32, 27.29], [-5.67, 6.52, 27.29], [-3.34, 9.77, 27.33], [-5.68, 4.08, 27.27], [-2.09, 3.99, 29.32], [-2.21, 6.49, 29.22], [-4.44, 3.24, 29.18], [0.17, 7.3, 29.47], [-2.13, 11.16, 49.04], [-4.26, 8.19, 49.04], [-6.97, 7.46, 48.79], [-2.45, 9.15, 48.3], [-5.91, 9.09, 48.26], [-8.17, 5.93, 48.26], [-5.12, 6.14, 48.23], [-0.61, 7.82, 47.98], [-4.79, 4.14, 47.15], [-3.12, 6.47, 47.14], [-7.2, 5.75, 46.52], [-5.42, 8.22, 46.52], [-2.85, 9.43, 46.2], [-2.92, 4.56, 45.69], [-3.74, 7.58, 45.53], [-6.05, 4.37, 45.53], [-4.59, 10.68, 45.43], [-4.66, 5.81, 44.83], [-0.39, 9.4, 44.47], [-2.03, 7.11, 44.47], [-2.64, 11.06, 43.87], [-4.32, 8.71, 43.87], [-6.94, 7.44, 43.52], [-2.33, 9.06, 42.93], [-6.03, 9.25, 42.82], [-8.36, 6.0, 42.82], [-5.19, 6.18, 42.71], [-0.58, 7.8, 42.12], [-4.88, 4.18, 41.77], [-3.2, 6.54, 41.77], [-7.15, 5.8, 41.15], [-5.47, 8.16, 41.15], [-2.85, 9.43, 40.8], [-2.92, 4.56, 40.2], [-3.76, 7.62, 40.1], [-6.09, 4.37, 40.09], [-4.6, 10.69, 39.99], [-4.67, 5.82, 39.39], [-0.37, 9.44, 39.04], [-2.06, 7.08, 39.04], [-2.64, 11.06, 38.42], [-4.32, 8.71, 38.42], [-6.94, 7.44, 38.07], [-2.33, 9.06, 37.48], [-6.03, 9.25, 37.37], [-8.36, 6.0, 37.37], [-5.19, 6.18, 37.26], [-0.58, 7.8, 36.67], [-4.88, 4.18, 36.32], [-3.2, 6.54, 36.32], [-7.06, 5.78, 35.75], [-5.4, 8.12, 35.74], [-2.81, 9.43, 35.24], [-2.92, 4.55, 34.79], [-3.74, 7.6, 34.64], [-6.07, 4.39, 34.62], [-4.64, 10.68, 34.54], [-4.69, 5.85, 33.91], [0.09, 9.64, 33.92], [-2.05, 6.56, 33.94], [-2.41, 11.09, 32.68], [-4.26, 8.69, 32.87], [-6.88, 7.43, 32.54], [-2.57, 9.16, 31.52], [-6.07, 9.3, 32.12], [-8.44, 6.08, 32.09], [-5.13, 6.07, 31.82], [-0.89, 8.02, 32.2], [-5.1, 3.94, 30.77], [-3.16, 6.86, 30.99], [2.4, 7.91, 49.04], [0.28, 4.94, 49.04], [-2.43, 4.21, 48.79], [2.08, 5.89, 48.3], [-1.37, 5.84, 48.26], [-3.63, 2.68, 48.26], [-0.58, 2.89, 48.23], [-5.15, 11.07, 47.98], [-0.25, 0.88, 47.15], [1.42, 3.22, 47.14], [-2.66, 2.5, 46.52], [-0.89, 4.97, 46.52], [1.68, 6.18, 46.2], [-7.46, 7.81, 45.69], [0.8, 4.33, 45.53], [-1.51, 1.11, 45.53], [-0.05, 7.42, 45.43], [-0.13, 2.56, 44.83], [4.15, 6.15, 44.47], [2.51, 3.86, 44.47], [1.9, 7.81, 43.87], [0.21, 5.46, 43.87], [-2.4, 4.19, 43.52], [2.21, 5.81, 42.93], [-1.49, 6.0, 42.82], [-3.82, 2.75, 42.82], [-0.65, 2.93, 42.71], [-5.12, 11.05, 42.12], [-0.34, 0.93, 41.77], [1.34, 3.28, 41.77], [-2.61, 2.55, 41.15], [-0.93, 4.91, 41.15], [1.69, 6.17, 40.8], [-7.46, 7.81, 40.2], [0.78, 4.37, 40.1], [-1.55, 1.12, 40.09], [-0.06, 7.43, 39.99], [-0.14, 2.56, 39.39], [4.17, 6.18, 39.04], [2.48, 3.83, 39.04], [1.9, 7.81, 38.42], [0.21, 5.46, 38.42], [-2.4, 4.19, 38.07], [2.21, 5.81, 37.48], [-1.49, 6.0, 37.37], [-3.82, 2.75, 37.37], [-0.65, 2.93, 37.26], [-5.12, 11.05, 36.67], [-0.34, 0.93, 36.32], [1.34, 3.28, 36.32], [-2.54, 2.51, 35.75], [-0.87, 4.82, 35.76], [1.68, 6.15, 35.25], [-7.46, 7.81, 34.79], [0.77, 4.36, 34.63], [3.12, 7.6, 34.64], [-0.09, 7.49, 34.54], [-0.18, 2.57, 33.9], [-4.47, 12.82, 33.92], [-6.63, 9.89, 33.9], [1.92, 7.73, 32.87], [0.26, 5.24, 32.69], [-2.38, 4.14, 32.45], [2.05, 5.98, 31.52], [-1.58, 6.08, 32.09], [0.76, 9.24, 32.12], [-0.53, 2.94, 31.82], [-5.33, 11.21, 32.02], [-0.65, 0.81, 31.0], [1.5, 3.59, 30.78]], "relaxed_positions_A": [[1.35, 3.98, 6.96], [-0.75, 3.07, 7.73], [-5.36, 6.15, 7.76], [-3.23, 7.16, 7.19], [-6.75, 7.35, 9.31], [2.26, 3.31, 9.18], [-9.04, 6.49, 9.29], [-4.47, 10.55, 9.33], [-3.32, 7.3, 11.31], [-5.63, 6.5, 11.33], [-1.12, 3.24, 11.32], [1.19, 4.05, 11.29], [-4.45, 10.56, 13.31], [-9.08, 6.5, 13.31], [-6.75, 9.75, 13.31], [-6.78, 7.32, 13.31], [1.2, 4.07, 15.31], [-1.11, 3.25, 15.31], [-5.64, 6.5, 15.31], [-3.35, 7.31, 15.31], [-6.78, 7.31, 17.31], [2.33, 3.25, 17.31], [-9.08, 6.5, 17.31], [-4.45, 10.57, 17.31], [-3.34, 7.32, 19.31], [1.22, 6.5, 19.31], [-1.11, 3.25, 19.31], [1.19, 4.06, 19.31], [-4.45, 10.56, 21.31], [0.0, 0.0, 21.31], [2.33, 3.25, 21.31], [-6.78, 7.32, 21.31], [1.2, 4.07, 23.31], [-1.11, 3.25, 23.31], [-5.64, 6.5, 23.31], [-3.35, 7.31, 23.31], [-6.79, 7.32, 25.3], [-6.73, 9.76, 25.3], [4.65, 6.5, 25.31], [-4.44, 10.57, 25.3], [-3.37, 7.33, 27.28], [1.15, 6.55, 27.38], [-1.08, 3.25, 27.27], [1.21, 4.09, 27.3], [-4.41, 10.53, 29.39], [0.09, 0.14, 29.23], [-6.76, 9.56, 29.19], [-6.61, 7.18, 29.41], [-5.52, 3.98, 6.96], [-2.96, 9.57, 7.73], [1.51, 6.15, 7.76], [3.64, 7.16, 7.19], [0.11, 7.35, 9.31], [-4.6, 3.31, 9.18], [-2.17, 6.49, 9.29], [-2.26, 4.05, 9.33], [3.54, 7.3, 11.31], [1.24, 6.5, 11.33], [-3.33, 9.74, 11.32], [-1.02, 10.55, 11.29], [-2.24, 4.06, 13.31], [-2.21, 6.5, 13.31], [-4.54, 3.25, 13.31], [0.09, 7.32, 13.31], [-5.67, 4.07, 15.31], [-3.32, 9.75, 15.31], [1.22, 6.5, 15.31], [3.52, 7.31, 15.31], [0.09, 7.31, 17.31], [-4.54, 3.25, 17.31], [-2.21, 6.5, 17.31], [-2.24, 4.07, 17.31], [-1.13, 0.81, 19.31], [-5.64, 6.5, 19.31], [-3.32, 9.75, 19.31], [-1.02, 10.56, 19.31], [-2.24, 4.06, 21.31], [-2.21, 6.5, 21.31], [-4.54, 3.25, 21.31], [0.09, 7.32, 21.31], [-5.67, 4.07, 23.31], [-3.32, 9.75, 23.31], [1.22, 6.5, 23.31], [3.52, 7.31, 23.31], [0.09, 7.3, 25.31], [0.12, 9.73, 25.3], [-2.21, 6.51, 25.31], [-2.24, 4.07, 25.3], [3.49, 7.32, 27.29], [-5.68, 6.51, 27.3], [-3.33, 9.77, 27.32], [-5.68, 4.08, 27.28], [-2.11, 3.99, 29.33], [-2.21, 6.49, 29.22], [-4.44, 3.21, 29.18], [0.17, 7.29, 29.47], [-2.14, 11.16, 49.05], [-4.26, 8.19, 49.04], [-6.97, 7.46, 48.8], [-2.46, 9.15, 48.3], [-5.91, 9.09, 48.26], [-8.17, 5.93, 48.27], [-5.12, 6.14, 48.24], [-0.61, 7.82, 47.98], [-4.8, 4.14, 47.15], [-3.12, 6.47, 47.15], [-7.21, 5.75, 46.53], [-5.43, 8.23, 46.53], [-2.86, 9.43, 46.21], [-2.92, 4.56, 45.7], [-3.75, 7.58, 45.53], [-6.05, 4.37, 45.53], [-4.59, 10.68, 45.43], [-4.67, 5.81, 44.83], [-0.39, 9.4, 44.47], [-2.03, 7.12, 44.47], [-2.64, 11.06, 43.88], [-4.33, 8.71, 43.88], [-6.95, 7.44, 43.53], [-2.33, 9.06, 42.93], [-6.03, 9.25, 42.82], [-8.36, 6.0, 42.83], [-5.19, 6.19, 42.72], [-0.58, 7.8, 42.12], [-4.89, 4.18, 41.77], [-3.2, 6.54, 41.78], [-7.16, 5.81, 41.15], [-5.47, 8.16, 41.15], [-2.85, 9.43, 40.8], [-2.92, 4.56, 40.21], [-3.76, 7.62, 40.1], [-6.09, 4.37, 40.1], [-4.6, 10.69, 40.0], [-4.68, 5.82, 39.4], [-0.37, 9.44, 39.05], [-2.06, 7.08, 39.05], [-2.64, 11.06, 38.43], [-4.33, 8.71, 38.43], [-6.95, 7.44, 38.08], [-2.33, 9.06, 37.49], [-6.03, 9.25, 37.38], [-8.36, 6.0, 37.38], [-5.19, 6.19, 37.27], [-0.58, 7.8, 36.68], [-4.89, 4.18, 36.33], [-3.2, 6.54, 36.33], [-7.07, 5.79, 35.76], [-5.4, 8.13, 35.75], [-2.81, 9.43, 35.25], [-2.92, 4.56, 34.79], [-3.74, 7.6, 34.64], [-6.07, 4.39, 34.63], [-4.64, 10.68, 34.54], [-4.69, 5.86, 33.91], [0.09, 9.65, 33.93], [-2.05, 6.56, 33.96], [-2.4, 11.09, 32.69], [-4.26, 8.7, 32.87], [-6.89, 7.43, 32.57], [-2.57, 9.16, 31.52], [-6.07, 9.29, 32.13], [-8.44, 6.09, 32.1], [-5.13, 6.06, 31.81], [-0.89, 8.01, 32.23], [-5.11, 3.93, 30.77], [-3.16, 6.87, 31.0], [2.4, 7.91, 49.05], [0.28, 4.94, 49.04], [-2.43, 4.21, 48.8], [2.08, 5.9, 48.3], [-1.37, 5.84, 48.26], [-3.63, 2.68, 48.27], [-0.58, 2.89, 48.24], [-5.15, 11.08, 47.98], [-0.26, 0.89, 47.15], [1.42, 3.22, 47.15], [-2.67, 2.5, 46.53], [-0.89, 4.97, 46.53], [1.68, 6.18, 46.21], [-7.46, 7.81, 45.7], [0.79, 4.33, 45.53], [-1.51, 1.12, 45.53], [-0.05, 7.43, 45.43], [-0.13, 2.56, 44.83], [4.14, 6.15, 44.47], [2.5, 3.86, 44.47], [1.9, 7.81, 43.88], [0.21, 5.46, 43.88], [-2.41, 4.19, 43.53], [2.21, 5.81, 42.93], [-1.49, 6.0, 42.82], [-3.82, 2.75, 42.83], [-0.65, 2.93, 42.72], [-5.12, 11.05, 42.12], [-0.35, 0.93, 41.77], [1.34, 3.29, 41.78], [-2.62, 2.56, 41.15], [-0.93, 4.91, 41.15], [1.69, 6.18, 40.8], [-7.46, 7.81, 40.21], [0.77, 4.37, 40.1], [-1.55, 1.12, 40.1], [-0.06, 7.44, 40.0], [-0.14, 2.57, 39.4], [4.17, 6.19, 39.05], [2.48, 3.83, 39.05], [1.9, 7.81, 38.43], [0.21, 5.46, 38.43], [-2.41, 4.19, 38.08], [2.21, 5.81, 37.49], [-1.49, 6.0, 37.38], [-3.82, 2.75, 37.38], [-0.65, 2.93, 37.27], [-5.12, 11.05, 36.68], [-0.35, 0.93, 36.33], [1.34, 3.29, 36.33], [-2.55, 2.51, 35.76], [-0.88, 4.82, 35.77], [1.68, 6.15, 35.26], [-7.47, 7.82, 34.8], [0.76, 4.36, 34.64], [3.12, 7.6, 34.65], [-0.09, 7.49, 34.54], [-0.19, 2.57, 33.9], [-4.47, 12.83, 33.93], [-6.64, 9.89, 33.91], [1.91, 7.73, 32.88], [0.26, 5.23, 32.7], [-2.39, 4.15, 32.47], [2.06, 5.98, 31.53], [-1.59, 6.08, 32.11], [0.75, 9.24, 32.13], [-0.53, 2.95, 31.82], [-5.32, 11.21, 32.06], [-0.66, 0.81, 31.02], [1.5, 3.61, 30.78]], "largest_force_eV_per_A": 0.061}, "run_times": ["structure search with the learned potential PET-MAD and D3 (236 atoms): 610 s on 16 vCPUs (AMD EPYC).", "r²SCAN+rVV10 potentials and edges of a bulk crystal in our DFT code, 2 runs (8 to 20 atoms): 7 to 13 s each on 16 vCPUs (AMD EPYC, Intel Xeon).", "HSE06 band edges of a bulk crystal in our DFT code (8 atoms): 28 s on 16 vCPUs (Intel Xeon).", "HSE06 band edges of a bulk crystal in our DFT code (20 atoms): 14 s on 60 vCPUs (AMD EPYC).", "r²SCAN+rVV10 relaxation of a slab in our DFT code, 3 runs (96 to 236 atoms): 102 to 623 s each on 16 vCPUs (AMD EPYC, Intel Xeon).", "r²SCAN+rVV10 single point of a slab in our DFT code, 3 runs (96 to 236 atoms): 94 to 531 s each on 16 vCPUs (AMD EPYC, Intel Xeon)."]}